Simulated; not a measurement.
{"title": "Diffusion of W through Ta₂N, as an interstitial", "series": ["Guests in Ta₂N, between the sites", "W in conducting nitrides, between the sites"], "method": "Plane-wave PAW DFT in our DFT code, in a neutral periodic cell of the ideal crystal, of fixed size, at 0 K, with no zero-point energy or spin–orbit coupling. The learned potential PET-OMat-S 1.0 proposed starting structures, and gives none of the values. r²SCAN relaxed them with quicker settings: a 2×2×2 k-mesh, a smearing of 0.2 eV, coarser grids, larger cores for a host's late metals, and plane waves that fade out around 390 eV. r²SCAN's energies are single points at those structures, on a 6×6×6 mesh (interpolated from a coarser one) with that cutoff at 510 eV and a search for lower electronic and magnetic states, and are extrapolated from a smearing of 0.1 eV to none. PBEsol, RPBE and optB86b-vdW gave single points on the coarse mesh, with spin only where r²SCAN has moments and with those structures stretched to each one's own lattice, and take r²SCAN's correction for the mesh. HSE06 did likewise at r²SCAN's lattice, for r²SCAN's lowest form and highest saddle alone, though a hybrid on so coarse a mesh is unreliable in a conductor. Tantalum has 13 valence electrons.", "search": "The potential found 29 forms and tried 97 paths between them. r²SCAN then made 39 relaxations, screened the saddles that could matter by single points, and made 27 climbing-image elastic bands, from bent starts. No saddle's vibrations were calculated. The search lets the guest push out a host atom that stays near, but adds no other defect to the ideal crystal. This is diffusion through the perfect lattice, while in a real film grain boundaries are often much faster.", "definitions": "The migration barrier is the highest saddle of the lowest path found on which the guest can travel without end, over the defect's lowest form. The highest saddle over the guest's own element is the solution energy plus the barrier. The guest comes from body-centred cubic W. A relaxation volume is by how much the defect would swell the crystal at a fixed shape (which the bulk modulus also assumes), and directions are on the conventional cell's three axes.", "known_errors": "Interstitials' barriers in compounds haven't been checked against measurements. In tests, a final mesh 1.6 times as dense moved 9 barriers by 0.01 eV on average (0.4% of their size, and 0.03 eV at most), and 21 vacancies' formation energies by 0.03 eV on average (1.4% of their size, and 0.13 eV at most). Cells of twice the size moved 14 barriers by 0.09 eV on average (3.0% of their size, and 0.39 eV at most), and 12 vacancies' formation energies by 0.07 eV on average (2.3% of their size, and 0.29 eV at most). VASP in our DFT code's place moved 7 barriers by 0.01 eV on average (0.3% of their size, and 0.02 eV at most), and 4 vacancies' formation energies by 0.01 eV on average (0.3% of their size, and 0.02 eV at most). The search can miss a lower path or form. Of 53 routes that a test searched again, twice as hard and with other potentials, 4 ended with a saddle or a resting form over 0.1 eV lower, and 2 with one that much higher, by up to 23% of the barrier. ", "host": {"name": "Ta₂N", "structure": "ε-Fe₂N type, a hexagonal metal with half its octahedral holes filled", "space_group": "P-31m (162)", "r²SCAN lattice constants, Å": [5.29, 5.29, 4.931], "r²SCAN bulk modulus, GPa": 298, "supercell": "108 sites, at least 11.67 Å from their images", "formation energy, eV per atom": {"r²SCAN": -1.03, "PBEsol": -1.06, "RPBE": -0.78, "optB86b-vdW": -1.03}, "r²SCAN mean Bader charges, e": {"Ta": 0.93, "N": -1.86}, "r²SCAN chemical potentials, in eV from the pure elements'": {"Ta-rich": {"Ta": 0.0, "N": -3.09}, "N-rich": {"Ta": -1.54, "N": 0.0}}}, "values": {"migration barrier, eV": {"r²SCAN": 2.14, "PBEsol": 2.01, "RPBE": 1.95, "optB86b-vdW": 1.98, "HSE06": 2.2}, "solution energy, eV": {"r²SCAN": 7.93, "PBEsol": 7.92, "RPBE": 7.68, "optB86b-vdW": 7.66}, "highest saddle over the guest's own element, eV": {"r²SCAN": 10.08, "PBEsol": 9.93, "RPBE": 9.63, "optB86b-vdW": 9.64}, "directions": "That barrier is for travel within the (0 0 1) plane or any equivalent.", "migration barrier in all three dimensions, eV": {"r²SCAN": 2.35, "PBEsol": 2.28, "RPBE": 2.16, "optB86b-vdW": 2.26}, "agreement": "r²SCAN, PBEsol, RPBE and optB86b-vdW put the migration barrier from 1.95 to 2.14 eV, a spread of 9% of r²SCAN's value."}, "rates": {"about": "Each is log₁₀ of a rate in s⁻¹, as ν exp(−E/kT) with that functional's energy. ν is 3 THz, the frequency in a sine-shaped well of the limiting hop's r²SCAN height, length and mass. That leaves out the entropy and the number of equivalent hops, which can add two or more decades, and an error of 0.1 eV is 0.75 decades at 400 °C.", "one interstitial's passages over the highest saddle": {"100 °C": {"r²SCAN": -16.4, "PBEsol": -14.6, "RPBE": -13.8, "optB86b-vdW": -14.3}, "400 °C": {"r²SCAN": -3.5, "PBEsol": -2.5, "RPBE": -2.1, "optB86b-vdW": -2.3}, "800 °C": {"r²SCAN": 2.4, "PBEsol": 3.1, "RPBE": 3.3, "optB86b-vdW": 3.2}}}, "the lowest form, in r²SCAN": {"form": "The guest lies off the sites, 1.18 Å from the nearest. Empty or shared sites: N (1.2 Å from the guest), Ta (1.5 Å from the guest). An atom of Ta (2.3 Å from the guest) lies off the sites, 2.09 Å from an atom of N. An atom of N (3.5 Å from the guest) lies off the sites, 2.14 Å from an atom of Ta.", "guest's nearest atoms' distances, Å": {"Ta": [2.28, 2.34, 2.45, 2.81, 2.84, 2.92]}, "guest's Bader charge, e": -1.05, "guest's Bader volume, Å³": 19.1, "guest's moment, μB": 0.0, "relaxation volume, Å³": 21.7, "atoms around the guest (x y z from it, Å)": "Ta -2.21 -0.43 0.36; Ta 1.57 1.74 -0.07; Ta 1.61 -1.83 0.27; Ta -0.57 1.47 -2.32; Ta -0.66 -1.58 -2.27; Ta -0.62 1.40 2.49; Ta -0.60 -1.62 2.51; Ta 2.03 -0.12 -2.28; N -2.49 1.43 1.36; Ta 2.01 -0.08 2.49; Ta -1.47 2.88 0.10; N 0.30 3.07 -1.17; N -2.53 -1.74 -1.22; N 0.29 -3.17 1.31"}, "the highest saddle, in r²SCAN": {"on a hop in which": "the guest moves 1.31 Å", "guest's nearest atoms' distances, Å": {"N": [2.09, 2.39], "Ta": [2.3, 2.46, 2.53, 2.69]}, "guest's Bader charge, e": -0.32, "guest's Bader volume, Å³": 16.5, "guest's moment, μB": 0.0, "relaxation volume, Å³": 21.2, "atoms around the guest (x y z from it, Å)": "N 1.04 0.74 1.65; Ta 0.25 -2.11 0.86; N -1.56 -0.97 1.53; Ta 0.08 2.44 0.28; Ta -0.86 0.73 -2.26; Ta -2.59 0.67 0.27; Ta 2.74 0.61 0.36; Ta 1.82 -0.96 -2.08; Ta -0.77 0.59 2.79; N -1.71 2.22 -0.95; N 1.08 -2.68 -0.96; Ta -0.76 -2.44 -2.04; Ta 1.83 2.11 -2.10"}, "path": {"about": "Energies here are r²SCAN's with the quicker settings, over form A, which is the lowest with the final ones. These hops can be repeated without end, and each round advances the guest by 2.65 Å along [1 1 0] on average.", "forms": {"A": {"energy, eV": 0.0, "form": "The guest lies off the sites, 1.18 Å from the nearest. Empty or shared sites: N (1.2 Å from the guest), Ta (1.5 Å from the guest). An atom of Ta (2.3 Å from the guest) lies off the sites, 2.09 Å from an atom of N. An atom of N (3.5 Å from the guest) lies off the sites, 2.14 Å from an atom of Ta."}, "B": {"energy, eV": 1.55, "form": "The guest lies off the sites, 1.46 Å from the nearest. Empty or shared site: Ta (1.5 Å from the guest). An atom of Ta (2.3 Å from the guest) lies off the sites, 2.04 Å from an atom of N."}, "C": {"energy, eV": 1.93, "form": "The guest lies off the sites, 2.02 Å from the nearest."}, "D": {"energy, eV": 2.08, "form": "The guest lies off the sites, 1.07 Å from the nearest. Empty or shared site: Ta (1.1 Å from the guest). An atom of Ta (2.3 Å from the guest) lies off the sites, 2.14 Å from an atom of N."}}, "hops": [{"from": "B", "to": "C", "in which": "the guest moves 0.7 Å", "top, eV": 1.93}, {"from": "C", "to": "B", "in which": "the guest moves 0.7 Å", "top, eV": 1.93}, {"from": "B", "to": "D", "in which": "the guest moves 1.31 Å", "top, eV": 2.16}, {"from": "D", "to": "B", "in which": "the guest moves 1.31 Å", "top, eV": 2.16}]}, "run_times": ["r²SCAN relaxation of the perfect supercell, in our DFT code (108 atoms): 62 s on 16 vCPUs (AMD EPYC).", "r²SCAN single points at the full cutoff, on the fine mesh with a search for lower electronic states, and on the coarse mesh, in our DFT code, 6 runs (108 to 109 atoms): 356 to 597 s each on 32 vCPUs (AMD EPYC, Intel Xeon).", "single points in PBEsol, RPBE, optB86b-vdW, in our DFT code (108 atoms): 112 s on 8 vCPUs (AMD EPYC).", "relaxations of a reference crystal or molecule in each functional, in our DFT code, 8 runs (1 to 9 atoms): 5 to 60 s each on 8 vCPUs (AMD EPYC).", "a search for forms and paths with the learned potential PET-OMat-S 1.0, which only proposes structures, 2 runs (109 atoms): 1,385 to 2,324 s each on 8 vCPUs (AMD EPYC, Intel Xeon).", "a stretch of the search for the lowest path, which is many r²SCAN relaxations and elastic bands, in our DFT code, 8 runs (109 atoms): 3 to 3,380 s each on 16 vCPUs (AMD EPYC).", "r²SCAN single points at the full cutoff, on the fine mesh with a search for lower electronic states, and on the coarse mesh, in our DFT code (109 atoms): 36 s on one H100.", "single points in PBEsol, RPBE, optB86b-vdW, in our DFT code (109 atoms): 32 s on one H100.", "single points in HSE06, in our DFT code (109 atoms): 64 s on one H100."]}